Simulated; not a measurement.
{"formula": "Sr2PdBr", "space_group": "P2_1/m", "property": "Bader charges", "method": {"name": "r²SCAN+rVV10, with Bader's analysis of the density", "program": "our DFT code", "known_error": "In our tests on over 100 crystals, our DFT code's and VASP's mean charges of an element differed by 0.01 e in the median, and by about 0.3 e at most, in perchlorates, where our DFT code's match a calculation with all the electrons."}, "notes": ["Sites are numbered by element in the order of the structure's list, and are given only where an element's atoms differ by 0.05 e or more.", "A Bader charge is not an oxidation state: in a salt it's usually smaller, and in an alloy it also counts how the atoms share the space.", "Our own script averages the atoms' charges, and gives any maximum of the density on a bond between two like atoms of a non-metal or metalloid to those atoms.", "Electrons between the atoms, as in an electride, count as an atom's unless the density has a maximum there."], "structure": {"cell": {"a": 6.247, "b": 4.433, "c": 8.903, "beta": 100.54}, "sites": [["Sr", "2e", 0.1798, 0.25, 0.1444], ["Sr", "2e", 0.298, 0.25, 0.7143], ["Pd", "2e", 0.6432, 0.25, 0.0437], ["Br", "2e", 0.7656, 0.25, 0.5681]], "relaxed_in": "r²SCAN+rVV10", "starting_structure": "a guess, made by putting other elements into another crystal's structure, and relaxing or resizing it with learned potentials"}, "values": {"mean_charges_e": {"Sr": 1.32, "Pd": -1.73, "Br": -0.92}, "charges_of_unlike_sites_e": {"Sr1": 1.27, "Sr2": 1.37}, "mean_basin_volumes_Å3": {"Sr": 21.9, "Pd": 37.3, "Br": 40.2}}, "ground_state": {"method": "r²SCAN+rVV10", "program": "our DFT code", "energy_above_hull_meV_per_atom": 18, "magnetic_order": "none"}, "run_times": {"this_property": ["Our DFT code, r²SCAN+rVV10 single point with Bader charges (8 atoms, 384 k-points): 13 s on 16 vCPUs (Intel Xeon)."]}}